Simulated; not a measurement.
{"formula": "YMgSi2", "space_group": "I4_1/amd", "property": "plasma frequency and Fermi velocity", "method": {"name": "r²SCAN", "program": "The DFT code and BoltzTraP2 26.3.1", "known_error": "In our tests on 28 metals, its plasma frequencies missed the measured ones by 13% in the median and were mostly too high, most of all in the magnets Fe and FeSn, at 1.7 and 2.6 times the measured."}, "notes": ["BoltzTraP2 interpolated the bands from 1218 irreducible k-points. The sums over the Fermi surface are at 300 K, without spin–orbit coupling. The plasma frequency is Drude's, unscreened. All electrons are taken to have one mean free path λ, which isn't calculated. Correlations that make electrons heavier are left out."], "values": {"plasma_frequency_eV": 3.08, "rms_fermi_velocity_1e5_m_per_s": 5.61, "resistivity_times_mean_free_path_1e-16_ohm_m2": 32.6, "lowest_plasma_frequency_eV": 1.85, "highest_plasma_frequency_eV": 3.54, "resistivity_times_mean_free_path_along_best_axis_1e-16_ohm_m2": 25.8, "resistivity_times_mean_free_path_along_worst_axis_1e-16_ohm_m2": 68.5}, "structure": {"origin_choice": 2, "cell": {"a": 4.166, "c": 36.408}, "sites": [["Y", "8e", 0, 0.25, 0.2967], ["Mg", "8e", 0, 0.25, 0.1249], ["Si", "8e", 0, 0.25, 0.7642], ["Si", "8e", 0, 0.25, 0.8269]], "relaxed_in": "r²SCAN", "starting_structure": "a guess, made by putting other elements into another crystal's structure, and relaxing or resizing it with learned potentials"}, "ground_state": {"method": "r²SCAN", "program": "dft", "energy_above_hull_meV_per_atom": 40, "magnetic_order": "none"}, "notes_on_the_results": {"notes": ["The plasma frequency is 3.54 eV in the ab plane and 1.85 along c, with a root mean square of 3.08. On their own k-mesh, these sums have 0.23 states per eV and atom at the Fermi level.", "The resistivity times λ is 25.8 × 10⁻¹⁶ Ω m² in the ab plane and 68.5 along c, with a harmonic mean of 32.6."]}, "run_times": {"this_property": ["r²SCAN single point with band energies, 9 runs (16 atoms, 200 k-points): from 8 s (bands at 35 k-points) to 40 s (bands at 1,218 k-points) on 16 vCPUs (AMD EPYC), summing to 2.9 min.", "BoltzTraP2, band interpolation and Boltzmann transport, 5 runs (16 atoms, 4 bands): from 3 s (35 irreducible k-points) to 19 s (1,218 irreducible k-points) on 4 vCPUs (AMD EPYC), summing to 37 s.", "Together these used 49 vCPU-minutes."]}}